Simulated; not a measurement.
{"material": "Cr(110) on TiSi-ended Ti₅Si₃(0001) (Mn₅Si₃ structure)", "family": "metal films on silicides and a germanide", "design": {"metal": "Cr(110)", "substrate": "Ti5Si3(0001):TiSi"}, "method": "The DFT code. r²SCAN+rVV10 with PAW at 450 eV, with spin where the film is Fe, Co, Ni or Cr. A film of four planes (six for Ga, Sb and Bi) is strained to share a cell with the ceramic's slab, usually of up to 140 atoms. PET-MAD picks the best of 16 placings, and DFT relaxes the ceramic's upper half and the film's two nearest planes, with the rest of the film rigid. Each material's crystal and surface energy were calculated once beforehand, and aren't among a design's timed runs.", "check_against_measurements": {"summary": "No measurement of wetting was found for these crystals, so the values are unchecked. On insulating oxides and halides, the same method's changes were 0.73 J/m² off, against 0.84 for predicting none.", "properties": {}}, "no_result": "The electrons did not reach self-consistency.", "run_times": ["search of a film's placings with PET-MAD (184 atoms): 185 s on 16 vCPUs (AMD EPYC).", "a step, with no result: 15,562 s on 60 vCPUs (AMD EPYC).", "r²SCAN+rVV10 relaxation of a slab, 3 runs (88 to 96 atoms): 112 to 287 s each on 16 vCPUs (AMD EPYC)."]}